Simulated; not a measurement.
{"formula": "Ba3AgBi6Se13", "space_group": "P2_1/m", "property": "magnetic ground state among collinear orders", "method": {"name": "r²SCAN+rVV10", "program": "dft", "known_error": "On metals with no moment on V to Ni or in an f shell in our tests, it told rightly whether a magnet has a net moment or is an antiferromagnet in 4 of 7, gave moments to 7 of 18 that have no magnetic order, and made weak magnets' moments several times too large. Its competing phases and elements may have used any of our builds. Put on one zero, their energies agreed within 0.13 meV per atom in nine of ten, but about one magnetic run in fifty ended in another state."}, "notes": ["The moments are spins alone, and a site's is that within a sphere whose radius is about 0.4 of its atom's shortest bond.", "A label such as Se2 counts that element's sites, in the structure's order.", "The values with spin–orbit coupling rest on a further run, with no atom moved and the spins started along c. All the others leave it out."], "caution": "Some of these results are doubtful; see the notes after them.", "structure": {"cell": {"a": 17.095, "b": 4.235, "c": 18.552, "beta": 90.75}, "sites": [["Ag", "2e", 0.0139, 0.25, 0.2502], ["Ba", "2e", 0.2584, 0.25, 0.3237], ["Ba", "2e", 0.4828, 0.25, 0.1577], ["Ba", "2e", 0.7581, 0.25, 0.2364], ["Bi", "2e", 0.0755, 0.25, 0.9219], ["Bi", "2e", 0.0963, 0.25, 0.524], ["Bi", "2e", 0.3238, 0.25, 0.9751], ["Bi", "2e", 0.5093, 0.25, 0.6172], ["Bi", "2e", 0.691, 0.25, 0.4569], ["Bi", "2e", 0.8321, 0.25, 0.8809], ["Se", "2e", 0.043, 0.25, 0.0845], ["Se", "2e", 0.086, 0.25, 0.7712], ["Se", "2e", 0.2326, 0.25, 0.6252], ["Se", "2e", 0.2741, 0.25, 0.1425], ["Se", "2e", 0.369, 0.25, 0.835], ["Se", "2e", 0.3939, 0.25, 0.4642], ["Se", "2e", 0.5753, 0.25, 0.9854], ["Se", "2e", 0.58, 0.25, 0.3245], ["Se", "2e", 0.6081, 0.25, 0.7325], ["Se", "2e", 0.8069, 0.25, 0.06], ["Se", "2e", 0.8133, 0.25, 0.5577], ["Se", "2e", 0.8836, 0.25, 0.7412], ["Se", "2e", 0.9848, 0.25, 0.4041]], "relaxed_in": "r²SCAN+rVV10", "starting_structure": "a guess, made by putting other elements into another crystal's structure, and relaxing or resizing it with learned potentials"}, "values": {"magnetic_order": "ferromagnetic", "kind_of_order_is_decided_in_this_method": false, "net_moment_μB_per_formula_unit": 0.93, "magnetisation_T": 0.016, "site_moments_μB": {"Ag": 0.17, "Se2": 0.22, "Se12": 0.22}, "spin_polarisation_at_fermi_level_percent": -46, "with_spin_orbit": {"sizes_of_spin_moments_μB": {"Ag": 0.16, "Se": {"from": 0.0, "to": 0.2}}, "net_spin_moment_μB_per_formula_unit": 0.89}, "without_it_on_the_same_k_points": {"sizes_of_spin_moments_μB": {"Ag": 0.17, "Se": {"from": 0.0, "to": 0.22}}, "net_spin_moment_μB_per_formula_unit": 0.94}, "list_of_orders": [{"order": "spins opposed in half of the Ag–Ag pairs at 9.53 Å and all at 17.09 Å", "energy_meV_per_magnetic_atom": -0.5}, {"order": "spins opposed in half of the Ag–Ag pairs at 9.53 Å and none at 17.09 Å", "energy_meV_per_magnetic_atom": -0.2}, {"order": "spins opposed in all of the Ag–Ag pairs at 9.53 Å and none at 17.09 Å", "energy_meV_per_magnetic_atom": -0.1}, {"order": "spins opposed in all of the Ag–Ag pairs at 9.53 Å and all at 17.09 Å", "energy_meV_per_magnetic_atom": -0.1}, {"order": "parallel spins", "energy_meV_per_magnetic_atom": 0}]}, "ground_state": {"method": "r²SCAN+rVV10", "program": "dft", "energy_above_hull_meV_per_atom": 20}, "notes_on_the_results": {"notes": ["By their coarse meshes of k-points, the list's energies can be several meV off.", "The polarisation is averaged over about 0.1 eV, and is negative since it favours the minority spin.", "The magnetic order is undecided, since the lowest states are too close to rank with confidence. One of them has opposed spins and no net moment, and the values are for another. DFT often gives a metal weak moments that the real one lacks, so this one's may not be real.", "No state is clearly lower than this one, of those found from 11 collinear starts. The list's distances and energies, per Ag, are from rougher runs with fewer k-points, on the structure relaxed from parallel spins. With the full k-points, and relaxed only where that promised a gain, the best other state lies 0.3 meV per Ag lower. That is so slight that parallel spins are shown by convention. The list leaves out further states, from +0.1 up.", "It isn't a half-metal: the majority spin has a gap of 0.72 eV, but the Fermi level lies 0.07 eV below it.", "Spin–orbit coupling takes the ground state's density of states at the Fermi level from 0.23 to 0.28 per eV per atom."]}}